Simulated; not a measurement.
{"reaction": "CuI + SiH2Cl2 → Cu(SiHCl2) + HI", "what": "Silylation in the gas: the SiHCl2 of SiH2Cl2 takes the place of I on Cu, and that leaves with its H.", "about": "One reaction of two uncharged molecules in the gas. The first is a precursor for atomic layer or chemical vapour deposition, a fragment of one or the product of its earlier exchanges, and the other a co-reactant, etchant, by-product or radical that it may meet. Such reactions run where doses overlap, and are only analogues of those on a surface. The reaction was listed by rule, so the same pair may react faster in another way, and its molecules may never have been made. Each is taken as a monomer, though some, such as BH3 and many of Al's, dimerise. Formulas show which atoms are joined, and no multiple bonds.", "method": {"program": "PySCF 2.15.1, in Gaussian basis sets with density fitting. Elements beyond Kr have scalar-relativistic core potentials, and lighter ones no relativity.", "search": "The learned potential OrbMol-v2 searched each molecule's shapes, conformers and spins. It sought the path from random guesses with the bonds half made, and by drawing the free molecules together, and followed each saddle down on both sides. Isomers of one complex are taken to interconvert freely.", "structures": "The lowest few forms of each molecule and the lowest path's saddles were relaxed in ωB97X-D3(BJ), in def2-TZVP with def2-SVP on C and H. So were that path's intermediates, and the reactants' complex and the deepest one where the potential binds them by over 34 kJ/mol, in one whole spin. That functional also gave the harmonic vibrations (by finite differences), the dipoles, the Mayer bond orders and the Hirshfeld charges, whose free atoms are spherical, spin-restricted Hartree–Fock ones.", "energies": "Single points on those structures in def2-TZVPD, with no counterpoise correction. ωB97M-V is the main method, and each molecule has the spin that is lowest in it. Open shells are unrestricted, and so is a singlet saddle, pair's complex or molecule with a partly filled d shell, where ωB97X-D3(BJ) finds that lower. Those states were tested for stability only in that functional, from which the others start. The d⁰ molecules of Cr, Ru and Os were tested too, unless a doubt says otherwise, but are taken as open shells only where all four functionals prefer that by 8 kJ/mol or more, since exact exchange favours it. Other singlet molecules are restricted and untested. r²SCAN has no exact exchange, and usually puts barriers too low. Spin–orbit coupling is left out, but for the levels of free O, OH and halogen atoms, which are from separate first-order PBE0 runs in our DFT code.", "CCSD(T)": "On restricted Hartree–Fock orbitals with a frozen core, in def2-TZVPP, plus MP2's change on going to def2-QZVPP. It isn't extrapolated to a complete basis. Transition metals' outer s and p shells, and the d shells of Ga to Br and In to I, are correlated in these valence bases with no counterpoise correction, which overbinds their saddles and complexes (by up to 26 kJ/mol, or 39%, in a few tests in MP2).", "thermal_terms": "Ideal gases at 1 bar, of rigid rotors with unscaled harmonic vibrations, each in one conformer. The entropy of modes under about 100 cm⁻¹ is damped by Grimme's formula. All the methods share these terms.", "rates": "Transition-state theory from the free reactants over each saddle, with Eckart's tunnelling. That is in series with their meeting, as hard spheres 5 Å across, and with the products' parting, by detailed balance with such a meeting (or for a single product, with its falling apart at kT/h). They're forward rates, in the limit of high pressure, with any complex in a steady state. An error of 10 kJ/mol changes one eightfold at 300 °C. The shared entropies' error can be tenfold too, and isn't in the spread."}, "known_errors": ["Against measurements on small molecules, ωB97M-V missed three of our five marks. Its reaction enthalpies are off by 7 kJ/mol on average (8%) in 27 cases with no transition metal, which passed, and by 20 (24%) in 14 with one, which missed. Its 16 rates of abstraction are off threefold on average, which passed. Its 12 other rates are off twentyfold, and their changes between like cases by 106%, which missed. The worst are its only two of transition metals: Ti(NMe2)4 with NH3 is ten million times too slow, for no known reason, and Fe(CO)4 with H2, which changes spin, 20,000 times too fast. Its 20 activation energies are off by 7 kJ/mol (42%), which missed. In that order CCSD(T), which lacks that Ti case, is off by 6%, 16%, elevenfold, eightfold and 21%. Four more cases have no calculated rate. Nearly all the rates are of silanes and germanes, and none is of Mo, W, Ru, Rh or Ir, nor of an exchange between centres, a silylation, an addition to an oxo or a transfer of O.", "In 47 random cases with a rate, most of them small, a separate search from other random starts gave one over ten times higher in 1 (2%), by 300,000 times, and over ten times lower in 2.", "DFT refines only the potential's lowest saddle for a stage, unless that fails. "], "molecules": {"CuI": {"spin": "singlet", "reacting_bonds": ["Cu–I 2.37 Å, order 1.04"], "charges_e": ["Cu +0.36"], "dipole_D": 5.15, "symmetry_number": 1}, "SiH2Cl2": {"spin": "singlet", "reacting_bonds": ["H–Si 1.47 Å, order 0.94"], "dipole_D": 1.23, "symmetry_number": 2}, "Cu(SiHCl2)": {"spin": "singlet", "reacting_bonds": ["Cu–Si 2.24 Å, order 1.05"], "charges_e": ["Cu +0.28"], "dipole_D": 5.07, "symmetry_number": 1}, "HI": {"spin": "singlet", "reacting_bonds": ["H–I 1.61 Å, order 0.99"], "dipole_D": 0.51, "symmetry_number": 1}}, "reaction_enthalpy_at_298_K_kJ_mol": {"ωB97M-V": 101.4, "PW6B95-D3(BJ)": 97.9, "PBE0-D3(BJ)": 94.3, "r²SCAN-D4": 86.3, "CCSD(T)": 103.2, "range": "16.9 kJ/mol, 17% of their mean size", "signs": "agree"}, "of_which_zero_point_kJ_mol": -8.2, "reaction_entropy_at_298_K_J_mol_K": 4.1, "ωB97M-V_reaction_free_energy_at_1_bar_kJ_mol": {"100 °C": 100.0, "200 °C": 99.7, "300 °C": 99.4, "400 °C": 99.0}, "paths": [{"whole_spin": "singlet", "tries": 240, "path": "The lowest found. A lower one may exist.", "stages": [{"saddle_between": "the reactants' complex and the products' complex, by descents in DFT", "imaginary_mode_cm-1": "818i", "enthalpy_over_the_free_reactants_at_298_K_kJ_mol": {"ωB97M-V": 90.9, "PW6B95-D3(BJ)": 77.0, "PBE0-D3(BJ)": 61.2, "r²SCAN-D4": 18.9, "CCSD(T)": 65.1, "range": "72.0 kJ/mol, 115% of their mean size", "signs": "agree"}, "of_which_zero_point_kJ_mol": -7.3, "entropy_at_298_K_J_mol_K": -127.2, "parting": ["Cu–I 2.43 Å, order 0.89", "H–Si 2.51 Å, order 0.12"], "forming": ["Cu–Si 2.27 Å, order 0.81", "H–I 2.18 Å, order 0.26"], "other_bonds_between_the_two": ["Cu–H 1.47 Å, order 0.59", "I–Si 4.47 Å, order 0.12"], "charge_on_the_first_reactants_atoms_e": 0.18, "structure_Å": "Cu 0.00 0.00 0.00; I 0.41 1.44 -1.92; Cl 0.15 -1.77 2.94; Si -0.63 0.00 2.19; H -0.18 1.45 0.18; H -0.21 1.06 3.13; Cl -2.68 -0.11 2.32"}], "lowest_complexes_found": [{"what": "the reactants' complex", "enthalpy_over_the_free_reactants_at_298_K_kJ_mol": {"ωB97M-V": -71.8, "PW6B95-D3(BJ)": -73.2, "PBE0-D3(BJ)": -78.0, "r²SCAN-D4": -95.5, "range": "23.7 kJ/mol, 30% of their mean size", "signs": "agree"}, "entropy_at_298_K_J_mol_K": -135.5, "parting": ["Cu–I 2.37 Å, order 1.03", "H–Si 1.47 Å, order 0.95"], "forming": ["Cu–Si 2.89 Å, order 0.09", "H–I 4.14 Å, order 0.00"], "other_bonds_between_the_two": ["Cu–Cl 2.24 Å, order 0.48"], "charge_on_the_first_reactants_atoms_e": -0.15}]}], "rates": {"°C": [100, 200, 300, 400], "log10_rate_constant_cm3_per_molecule_and_s": {"ωB97M-V": [-25.9, -23.1, -21.3, -20.0], "PW6B95-D3(BJ)": [-24.0, -21.6, -20.0, -18.9], "PBE0-D3(BJ)": [-22.7, -20.1, -18.7, -17.7], "r²SCAN-D4": [-21.5, -18.9, -17.2, -16.0], "CCSD(T)": [-23.9, -20.9, -19.2, -18.1], "range": [4.4, 4.2, 4.1, 4.0]}, "ωB97M-V_log10_chance_per_collision": [-16.3, -13.6, -11.8, -10.6], "ωB97M-V_limited_at_300_°C_by": "a saddle", "ωB97M-V_tunnelling_factor_at_the_highest_saddle": [1.0, 1.0, 1.0, 1.0]}, "run_times": ["search over shapes, conformers and spins, with the learned potential OrbMol-v2, 4 runs (2 to 5 atoms): 7 to 18 s each on 4 vCPUs (AMD EPYC, Intel Xeon).", "ωB97X-D3(BJ) relaxations and vibrations, and single points in four functionals, in PySCF, 2 runs (2 to 5 atoms): 67 to 761 s each on 16 vCPUs (AMD EPYC).", "ωB97X-D3(BJ) relaxations and vibrations, and single points in four functionals, in PySCF, 2 runs (2 to 5 atoms): 11 to 66 s each on 4 vCPUs (AMD EPYC).", "search for a reaction's path, with the learned potential OrbMol-v2, 2 runs (7 atoms): 204 to 279 s each on 16 vCPUs (AMD EPYC).", "ωB97X-D3(BJ) saddle search and vibrations, and single points in four functionals, in PySCF (7 atoms): 1,013 s on 8 vCPUs (AMD EPYC).", "ωB97X-D3(BJ) relaxation of a complex, its vibrations, and single points in four functionals, in PySCF (7 atoms): 265 s on 8 vCPUs (AMD EPYC).", "CCSD(T) in a triple-zeta basis, and MP2 in that and a quadruple-zeta one, in PySCF (7 atoms): 1,285 s on 16 vCPUs (AMD EPYC).", "CCSD(T) in a triple-zeta basis, and MP2 in that and a quadruple-zeta one, in PySCF, 3 runs (2 to 5 atoms): 5 to 81 s each on 4 vCPUs (AMD EPYC).", "CCSD(T) in a triple-zeta basis, and MP2 in that and a quadruple-zeta one, in PySCF (5 atoms): 308 s on 8 vCPUs (Intel Xeon)."]}